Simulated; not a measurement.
{"formula": "Nb5O9", "space_group": "P-1", "property": "magnetic ground state among collinear orders", "method": {"name": "r²SCAN", "program": "dft", "known_error": "On oxides and halides that come out as metals without a U in our tests, it told rightly whether a magnet has a net moment or is an antiferromagnet in 25 of 44, and gave moments to 32 of 38 that have no magnetic order. Its competing phases and elements may have used one too. Put on one zero, their energies agreed within 0.13 meV per atom in nine of ten, but about one magnetic run in fifty ended in another state."}, "notes": ["The moments are spins alone, and a site's is that within a sphere whose radius is about 0.4 of its atom's shortest bond. That holds only a third to three quarters of a 4d or 5d ion's spin.", "A label such as Nb1 counts that element's sites, in the structure's order.", "The polarisation is averaged over about 0.1 eV.", "Without a U, r²SCAN can turn an insulating oxide or halide with moments into a metal.", "r²SCAN can give a metal moments that are too large, or that the real one lacks, and can choose the wrong order."], "caution": "Some of these results are doubtful; see the notes after them.", "values": {"magnetic_order": "ferromagnetic", "kind_of_order_is_decided_in_this_method": true, "net_moment_μB_per_formula_unit": 0.96, "magnetisation_T": 0.068, "site_moments_μB": {"Nb1": 0.47, "Nb2": 0.06, "Nb3": 0.09, "Nb5": 0.13}, "spin_polarisation_at_fermi_level_percent": 68, "list_of_orders": [{"order": "parallel spins", "energy_meV_per_magnetic_atom": 0}, {"order": "spins opposed in none of the Nb1–Nb1 pairs at 5.79 Å, all at 7.60 Å and none at 8.78 Å", "energy_meV_per_magnetic_atom": 5.7}, {"order": "spins opposed in none of the Nb1–Nb1 pairs at 5.79 Å, half at 7.60 Å and all at 8.78 Å", "energy_meV_per_magnetic_atom": 6.6}, {"order": "spins opposed in none of the Nb1–Nb1 pairs at 5.79 Å, none at 7.60 Å and all at 8.78 Å", "energy_meV_per_magnetic_atom": 14.2}, {"order": "spins opposed in all of the Nb1–Nb1 pairs at 5.79 Å, all at 7.60 Å and all at 8.78 Å", "energy_meV_per_magnetic_atom": 32}]}, "structure": {"cell": {"a": 5.789, "b": 7.603, "c": 8.778, "alpha": 69.17, "beta": 76.22, "gamma": 67.78}, "sites": [["Nb", "1a", 0, 0, 0], ["Nb", "1c", 0, 0.5, 0], ["Nb", "2i", 0.2537, 0.1759, 0.568], ["Nb", "2i", 0.3314, 0.6577, 0.5575], ["Nb", "2i", 0.3405, 0.1833, 0.1892], ["Nb", "2i", 0.3634, 0.644, 0.2428], ["O", "2i", 0.0324, 0.1706, 0.7653], ["O", "2i", 0.072, 0.1882, 0.4071], ["O", "2i", 0.0853, 0.1879, 0.0757], ["O", "2i", 0.2558, 0.4502, 0.4736], ["O", "2i", 0.2626, 0.4722, 0.1477], ["O", "2i", 0.2607, 0.486, 0.8024], ["O", "2i", 0.3765, 0.8449, 0.9807], ["O", "2i", 0.4326, 0.8657, 0.312], ["O", "2i", 0.426, 0.8694, 0.6301]], "relaxed_in": "r²SCAN", "starting_structure": "a guess, made by putting other elements into another crystal's structure, and relaxing or resizing it with learned potentials"}, "ground_state": {"method": "r²SCAN", "program": "dft", "energy_above_hull_meV_per_atom": 78}, "notes_on_the_results": {"notes": ["By their coarse meshes of k-points, the list's energies can be several meV off.", "Another structure of this formula, one built by analogy with a form of V₅O₉, in space group P1, lies 9 meV per atom below the crystal.", "This is the lowest state found from 20 collinear starts. The list's distances and energies, per magnetic atom, are from rougher runs with fewer k-points, on the structure relaxed from parallel spins. Most of the moment lies outside the spheres of the atoms that count as magnetic, so these energies aren't couplings between those atoms' spins. An order that turns over less often, as with two layers up and two down, lies closer to parallel spins, at 0 meV per magnetic atom in the rougher runs, but isn't counted as the best other state. The list leaves out further states, from +33 up. The atoms that count as magnetic here are 1/10 of the Nb.", "It isn't a half-metal: the minority spin has a gap of 0.08 eV, but the Fermi level lies 0.12 eV above it."]}}